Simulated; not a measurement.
{"material": "P4mm BaTiO₃(110) on F-43m CdTe(110)", "family": "junctions of semiconductors and insulators", "design": {"substrate": "CdTe", "film": "BaTiO3", "fit": 1}, "method": "One abrupt interface between two stoichiometric slabs in vacuum, at 0 K, with the film strained to the substrate. The bulk runs that line the slabs up are on that build too, but HSE06's edges are from an earlier one, and keep the places that they have there against the middle of r²SCAN+rVV10's gap. Indices are on the axes of each space group's standard setting. Each crystal was relaxed beforehand in r²SCAN+rVV10 in VASP. The learned potential PET-MAD ranked its faces and endings, and with D3 chose the arrangement, and but for magnetic metals and some other magnets set the film's thinning and inner displacements and each slab's far face, which DFT at first holds as they are. On earlier builds of our DFT code (PAW, 480 eV, dipole correction), r²SCAN+rVV10 first relaxed up to 6 Å on each side of the interface, and the same atoms of each slab alone, for up to three pairs of endings. The reported pair is the one that then had the highest work of separation less the cost of its two cuts, which is the potential's less what the bare slabs gain in DFT. Our DFT code's own optimiser moved every atom of the film, in the joined cell and alone, and the substrate's outer layers in the joined cell. The bare substrate stayed as it was. Band edges are those of the unstrained bulk crystals in HSE06, plus any spin–orbit shift, lined up by the atoms' potentials in each slab's middle, and followed to the interface along any field there. The spin–orbit shifts of CdTe and BaTiO₃ are from r²SCAN in VASP.", "check_against_measurements": {"summary": "The valence offsets were compared with published measurements on 103 pairs, whatever face was measured, and the conduction offsets on 40, many of them derived from measured gaps. They were 0.91 and 0.93 eV off (root mean square). Half of the valence offsets were within 0.38 eV, but 19 missed by over 1 eV, and the worst by 3.9 eV. Sorted afterwards, those with a face that is said to be made neutral by a partly filled plane, or with a warning of a field, did no better than predicting no change, and those with a gap of over 6 eV were about 1.2 eV off. The work and the dipole are unchecked. About a fifth of the library was added after this comparison: most of its magnets, ordered alloys and semimetals, every crystal of over 24 atoms, and those with Pr, Nd or a noble gas.", "properties": {"valence offset": {"bar": "missed, with a mean error in a change of 0.92 eV, against a bar of 0.35 and 1.76 for predicting no change", "least_change_taken_as_resolved": "0.95 eV"}, "conduction offset": {"bar": "missed, with a mean error in a change of 0.70 eV, against a bar of 0.35 and 1.42 for predicting no change", "least_change_taken_as_resolved": "0.95 eV"}}}, "known_limit": "Our DFT code often warns that a k-mesh, which is shifted off Γ, lacks the crystal's symmetry. For 107 bulk crystals with that warning, the HSE06 gaps were within 0.1 eV of VASP's. Its effect on the slabs is untested.", "warnings": ["Nothing tests how far the two crystals would react in time, or whether this interface could be grown. Other faces, endings or oxygen contents can give very different values."], "caution": "Some of these results are doubtful; see the notes after them.", "substrate": {"formula": "CdTe", "space_group": "F-43m", "lattice_lengths_A": [6.527, 6.527, 6.527], "face": "(110)", "cells_in_the_ending": 1, "outer_planes_before_relaxing": "CdTe, CdTe at 2.3 Å", "on_the_relaxed_bare_face": "each element's outermost atom lies at a depth of 0.0 Å for Te and 0.8 Å for Cd", "hse06_gap_eV": 1.29, "r2scan_rvv10_gap_without_spin_orbit_coupling_eV": 1.18, "spin_orbit_coupling_included": true, "bare_ionisation_energy_eV": 5.45, "bare_electron_affinity_eV": 4.16}, "film": {"formula": "BaTiO3", "space_group": "P4mm", "lattice_lengths_A": [3.976, 3.976, 4.038], "face": "(110)", "cells_in_the_ending": 1, "outer_planes_before_relaxing": "O, BaTiO at 1.4 Å, O₂ at 2.8 Å (the cut goes through a plane of O₂, and leaves it partly filled, with O)", "on_the_relaxed_bare_face": "each element's outermost atom lies at a depth of 0.0 Å for O, 1.0 Å for Ba and 1.2 Å for Ti", "note": "The lattice lengths are the unstrained crystal's, and the bare levels the strained film's.", "hse06_gap_eV": 3.28, "r2scan_rvv10_gap_without_spin_orbit_coupling_eV": 2.21, "spin_orbit_coupling_included": true, "bare_ionisation_energy_eV": 6.84, "bare_electron_affinity_eV": 3.56}, "fit": "4 cells of BaTiO₃(110) on 3 of CdTe(110), with [001] along [1-1-2], in 90.4 Å² and 200 atoms; the film is strained by +0.5% and −1.0% in the plane, and started at +1.0% along its normal", "values": {"valence_offset_eV": -1.95, "conduction_offset_eV": 0.04, "work_of_separation_J_per_m2": 0.4, "shortest_distance_across_A": 2.19, "interface_dipole_eV": -0.57, "alignment": "between types I and II, as the two conduction edges are nearly level"}, "standard_errors": {}, "definitions": {"valence_offset_eV": "The film's valence edge less the substrate's.", "conduction_offset_eV": "The film's conduction edge less the substrate's.", "work_of_separation_J_per_m2": "The energy to part the interface into two relaxed slabs, with the film still strained.", "shortest_distance_across_A": "The shortest distance between an atom of the substrate and one of the film.", "interface_dipole_eV": "How far joining raises the film's levels against the substrate's, from where a common vacuum level puts them."}, "search": ["the learned potential PET-MAD, with D3's dispersion, relaxed 32 placings, and has a work of separation of 0.46 J/m² for this one", "CdTe ends, before relaxing and in one cell of its face, in CdTe, CdTe at 2.3 Å", "BaTiO₃ ends, before relaxing and in one cell of its face, in O, BaTiO at 1.4 Å, O₂ at 2.8 Å (the cut goes through a plane of O₂, and leaves it partly filled, with O)"], "other_endings": [], "bonding": "shortest distance across 2.19 Å (O–Cd, the film's atom first); contacts within 1.17 times their covalent radii and 0.7 Å of both atoms' shortest: O–Cd 2.2 per nm² at 2.19–2.29 Å, Ti–Te 1.1 per nm² at 3.34 Å, Ba–Te 3.3 per nm² at 3.50–3.74 Å", "structure": {"cell_A": [[4.615, 6.527, 0.0], [-9.23, 6.527, 0.0], [0.0, 0.0, 56.0]], "symbols": "Cd Te Cd Te Cd Te Cd Te Cd Te Cd Te Cd Te Cd Te Cd Te Cd Te Cd Te Cd Te Cd Te Cd Te Cd Te Cd Te Cd Te Cd Te Cd Te Cd Te Cd Te Cd Te Cd Te Cd Te Cd Te Cd Te Cd Te Cd Te Cd Te Cd Te O Ba Ti O O O Ba Ti O O O Ba Ti O O O Ba Ti O O O Ba Ti O O O Ba Ti O O O Ba Ti O O O Ba Ti O O O Ba Ti O O O Ba Ti O O O Ba Ti O O O Ba Ti O O O Ba Ti O O O Ba Ti O O O Ba Ti O O O Ba Ti O O O Ba Ti O O O Ba Ti O O O Ba Ti O O O Ba Ti O O O Ba Ti O O O Ba Ti O O O Ba Ti O O O Ba Ti O O O Ba Ti O O O Ba Ti O O O Ba Ti O O O Ba Ti O O", "substrate_atoms": 60, "positions_from_the_learned_potential_A": [[-2.31, 10.26, 7.58], [-4.62, 11.57, 6.78], [-4.62, 6.46, 9.2], [-2.31, 8.11, 9.32], [-2.31, 9.79, 11.59], [-4.62, 11.42, 11.59], [-4.62, 13.05, 13.89], [-2.31, 8.16, 13.89], [-2.31, 9.79, 16.2], [-4.62, 11.42, 16.2], [-4.62, 6.53, 18.51], [-2.31, 8.16, 18.51], [-2.31, 9.79, 20.82], [-4.62, 11.42, 20.82], [-4.62, 6.53, 23.12], [-2.31, 8.16, 23.12], [-2.45, 9.97, 25.28], [-4.74, 11.56, 25.53], [-4.35, 6.53, 27.6], [-2.32, 8.37, 27.5], [2.3, 3.73, 7.58], [-0.0, 5.04, 6.78], [-4.62, 12.99, 9.2], [-6.93, 8.11, 9.32], [2.31, 3.26, 11.59], [0.0, 4.9, 11.59], [0.0, 6.53, 13.89], [-6.92, 8.16, 13.89], [2.31, 3.26, 16.2], [0.0, 4.9, 16.2], [0.0, 0.0, 18.51], [-6.92, 8.16, 18.51], [-6.92, 9.79, 20.82], [0.0, 4.9, 20.82], [0.0, 0.0, 23.12], [-6.92, 8.16, 23.12], [-6.76, 9.56, 25.65], [0.1, 4.7, 25.33], [-0.11, 0.33, 27.73], [-6.74, 8.01, 28.04], [-2.31, 3.73, 7.58], [-4.62, 5.04, 6.78], [-0.0, 6.46, 9.2], [2.3, 8.11, 9.32], [-2.31, 3.26, 11.59], [-4.62, 4.9, 11.59], [-4.62, 6.53, 13.89], [2.31, 8.16, 13.89], [-2.31, 3.26, 16.2], [-4.62, 4.9, 16.2], [0.0, 6.53, 18.51], [2.31, 8.16, 18.51], [-2.31, 3.26, 20.82], [-4.62, 4.9, 20.82], [0.0, 6.53, 23.12], [2.31, 8.16, 23.12], [-2.34, 3.31, 25.39], [-4.65, 4.89, 25.38], [-0.1, 6.97, 26.85], [-2.52, 1.84, 27.77], [3.22, 6.58, 49.22], [0.92, 5.75, 48.2], [-5.04, 12.4, 47.97], [-8.19, 7.32, 48.05], [-3.57, 11.39, 46.71], [3.29, 6.54, 46.55], [-6.02, 10.64, 45.19], [1.94, 7.39, 45.26], [-1.34, 2.5, 45.24], [3.29, 6.53, 43.77], [-3.64, 11.43, 43.83], [0.89, 5.77, 42.4], [-4.96, 12.33, 42.4], [-8.25, 7.37, 42.38], [-3.63, 11.43, 40.93], [3.28, 6.54, 40.99], [-6.03, 10.66, 39.56], [1.96, 7.43, 39.56], [-1.33, 2.48, 39.54], [3.29, 6.53, 38.09], [-3.64, 11.43, 38.15], [0.89, 5.77, 36.72], [-4.96, 12.33, 36.72], [-8.25, 7.37, 36.7], [-3.63, 11.44, 35.2], [3.29, 6.53, 35.32], [-6.01, 10.63, 33.9], [2.02, 7.5, 33.86], [-1.39, 2.43, 33.83], [3.24, 6.52, 32.43], [-3.56, 11.33, 32.3], [1.05, 5.84, 30.81], [-4.83, 12.39, 31.22], [-8.22, 7.32, 31.15], [3.69, 6.16, 29.63], [-1.4, 9.85, 49.22], [-3.7, 9.01, 48.2], [-0.42, 9.14, 47.97], [-3.58, 4.05, 48.05], [1.04, 8.13, 46.71], [-1.33, 9.8, 46.55], [-1.41, 7.38, 45.19], [-2.68, 10.66, 45.26], [-5.95, 5.77, 45.24], [-1.32, 9.8, 43.77], [0.98, 8.17, 43.83], [-3.73, 9.03, 42.4], [-0.35, 9.06, 42.4], [-3.64, 4.11, 42.38], [0.98, 8.17, 40.93], [-1.33, 9.8, 40.99], [-1.42, 7.4, 39.56], [-2.65, 10.7, 39.56], [-5.94, 5.74, 39.54], [-1.32, 9.8, 38.09], [0.98, 8.17, 38.15], [-3.73, 9.03, 36.72], [-0.35, 9.06, 36.72], [-3.64, 4.11, 36.7], [0.96, 8.17, 35.24], [-1.34, 9.82, 35.34], [-1.38, 7.39, 33.9], [-2.64, 10.61, 33.87], [-5.94, 5.76, 33.84], [-1.28, 9.77, 32.6], [1.01, 8.07, 32.42], [-3.72, 8.99, 30.76], [-0.38, 9.2, 31.14], [-3.56, 4.0, 31.14], [-1.41, 9.98, 29.98], [0.91, 3.32, 49.22], [-1.39, 2.49, 48.2], [-7.35, 9.14, 47.97], [-5.88, 10.58, 48.05], [-5.88, 8.13, 46.71], [0.98, 3.28, 46.55], [-8.33, 7.38, 45.19], [-0.37, 4.13, 45.26], [0.97, 5.77, 45.24], [0.98, 3.27, 43.77], [-5.95, 8.17, 43.83], [-1.42, 2.5, 42.4], [-7.27, 9.06, 42.4], [-5.94, 10.64, 42.38], [-5.94, 8.17, 40.93], [0.98, 3.28, 40.99], [-8.34, 7.4, 39.56], [-0.35, 4.17, 39.56], [0.98, 5.74, 39.54], [0.98, 3.27, 38.09], [-5.95, 8.17, 38.15], [-1.42, 2.5, 36.72], [-7.27, 9.06, 36.72], [-5.94, 10.64, 36.7], [-5.95, 8.18, 35.24], [0.96, 3.28, 35.34], [-8.31, 7.41, 33.93], [-0.24, 4.25, 33.82], [0.95, 5.69, 33.86], [0.99, 3.22, 32.6], [-5.86, 8.12, 32.43], [-1.38, 2.49, 31.01], [1.89, 2.69, 31.07], [-5.96, 10.48, 31.11], [0.76, 3.45, 29.97], [-3.7, 6.58, 49.22], [-6.01, 5.75, 48.2], [-2.73, 5.88, 47.97], [-1.27, 7.32, 48.05], [-1.27, 4.87, 46.71], [-3.64, 6.54, 46.55], [-3.71, 4.12, 45.19], [-4.99, 7.39, 45.26], [-3.65, 9.03, 45.24], [-3.63, 6.53, 43.77], [-1.33, 4.91, 43.83], [-6.03, 5.77, 42.4], [-2.65, 5.8, 42.4], [-1.33, 7.37, 42.38], [-1.32, 4.9, 40.93], [-3.64, 6.54, 40.99], [-3.73, 4.13, 39.56], [-4.96, 7.43, 39.56], [-3.64, 9.01, 39.54], [-3.63, 6.53, 38.09], [-1.33, 4.91, 38.15], [-6.03, 5.77, 36.72], [-2.65, 5.8, 36.72], [-1.33, 7.37, 36.7], [-1.34, 4.9, 35.2], [-3.63, 6.54, 35.33], [-3.68, 4.14, 33.92], [-4.98, 7.4, 33.85], [-3.62, 9.03, 33.87], [-3.6, 6.56, 32.47], [-1.23, 4.87, 32.32], [-5.98, 5.81, 30.97], [-2.63, 5.87, 31.13], [-1.29, 7.3, 30.97], [-3.66, 6.33, 29.74]], "relaxed_positions_A": [[-2.31, 10.26, 7.58], [-4.62, 11.57, 6.78], [-4.62, 6.46, 9.2], [-2.31, 8.11, 9.32], [-2.31, 9.79, 11.59], [-4.62, 11.42, 11.59], [-4.62, 13.05, 13.89], [-2.31, 8.16, 13.89], [-2.31, 9.79, 16.2], [-4.62, 11.42, 16.2], [-4.62, 6.53, 18.51], [-2.31, 8.16, 18.51], [-2.31, 9.79, 20.82], [-4.62, 11.42, 20.82], [-4.62, 6.53, 23.12], [-2.31, 8.16, 23.12], [-2.44, 9.93, 25.3], [-4.72, 11.55, 25.54], [-4.36, 6.54, 27.6], [-2.3, 8.34, 27.53], [2.3, 3.73, 7.58], [-0.0, 5.04, 6.78], [-4.62, 12.99, 9.2], [-6.93, 8.11, 9.32], [2.31, 3.26, 11.59], [-0.0, 4.9, 11.59], [-0.0, 6.53, 13.89], [-6.92, 8.16, 13.89], [2.31, 3.26, 16.2], [-0.0, 4.9, 16.2], [0.0, 0.0, 18.51], [-6.92, 8.16, 18.51], [-6.92, 9.79, 20.82], [-0.0, 4.9, 20.82], [0.0, 0.0, 23.12], [-6.92, 8.16, 23.12], [-6.75, 9.56, 25.64], [0.11, 4.71, 25.34], [-0.13, 0.33, 27.75], [-6.76, 8.02, 28.06], [-2.31, 3.73, 7.58], [-4.62, 5.04, 6.78], [-0.0, 6.46, 9.2], [2.3, 8.11, 9.32], [-2.31, 3.26, 11.59], [-4.62, 4.9, 11.59], [-4.62, 6.53, 13.89], [2.31, 8.16, 13.89], [-2.31, 3.26, 16.2], [-4.62, 4.9, 16.2], [-0.0, 6.53, 18.51], [2.31, 8.16, 18.51], [-2.31, 3.26, 20.82], [-4.62, 4.9, 20.82], [-0.0, 6.53, 23.12], [2.31, 8.16, 23.12], [-2.35, 3.34, 25.36], [-4.66, 4.89, 25.38], [-0.06, 6.98, 26.85], [-2.51, 1.9, 27.77], [3.18, 6.6, 49.22], [0.89, 5.76, 48.18], [-5.06, 12.42, 47.98], [-8.22, 7.33, 48.05], [-3.59, 11.4, 46.72], [3.27, 6.55, 46.55], [-6.05, 10.66, 45.2], [1.92, 7.4, 45.25], [-1.36, 2.52, 45.25], [3.25, 6.57, 43.77], [-3.69, 11.47, 43.87], [0.85, 5.77, 42.4], [-5.0, 12.3, 42.39], [-8.29, 7.42, 42.39], [-3.67, 11.46, 40.96], [3.25, 6.57, 40.99], [-6.07, 10.66, 39.57], [1.92, 7.4, 39.57], [-1.37, 2.53, 39.56], [3.25, 6.57, 38.13], [-3.67, 11.46, 38.16], [0.85, 5.77, 36.73], [-5.0, 12.3, 36.74], [-8.29, 7.41, 36.75], [-3.68, 11.47, 35.25], [3.24, 6.55, 35.34], [-6.06, 10.65, 33.92], [1.98, 7.51, 33.89], [-1.44, 2.45, 33.88], [3.19, 6.55, 32.46], [-3.6, 11.35, 32.34], [1.01, 5.86, 30.82], [-4.88, 12.4, 31.25], [-8.27, 7.35, 31.19], [3.66, 6.15, 29.65], [-1.44, 9.87, 49.22], [-3.72, 9.03, 48.17], [-0.45, 9.16, 47.98], [-3.6, 4.07, 48.05], [1.02, 8.14, 46.72], [-1.35, 9.81, 46.56], [-1.44, 7.39, 45.2], [-2.7, 10.67, 45.25], [-5.98, 5.78, 45.25], [-1.37, 9.83, 43.77], [0.93, 8.21, 43.87], [-3.77, 9.03, 42.4], [-0.39, 9.04, 42.39], [-3.67, 4.15, 42.39], [0.95, 8.2, 40.96], [-1.36, 9.83, 41.0], [-1.45, 7.39, 39.57], [-2.69, 10.66, 39.57], [-5.98, 5.79, 39.57], [-1.37, 9.83, 38.14], [0.94, 8.2, 38.17], [-3.77, 9.02, 36.74], [-0.38, 9.03, 36.75], [-3.68, 4.15, 36.74], [0.91, 8.19, 35.28], [-1.39, 9.84, 35.37], [-1.42, 7.4, 33.92], [-2.67, 10.62, 33.91], [-5.98, 5.79, 33.88], [-1.33, 9.8, 32.64], [0.96, 8.09, 32.46], [-3.77, 9.0, 30.82], [-0.43, 9.22, 31.17], [-3.62, 4.01, 31.18], [-1.47, 10.01, 30.03], [0.87, 3.34, 49.22], [-1.42, 2.5, 48.17], [-7.37, 9.16, 47.98], [-5.92, 10.59, 48.05], [-5.9, 8.14, 46.72], [0.96, 3.29, 46.55], [-8.36, 7.39, 45.2], [-0.39, 4.14, 45.25], [0.94, 5.78, 45.25], [0.94, 3.31, 43.77], [-5.99, 8.21, 43.87], [-1.46, 2.5, 42.4], [-7.31, 9.04, 42.39], [-5.98, 10.68, 42.39], [-5.98, 8.2, 40.97], [0.94, 3.3, 41.0], [-8.38, 7.39, 39.56], [-0.38, 4.13, 39.56], [0.94, 5.79, 39.57], [0.94, 3.3, 38.15], [-5.98, 8.2, 38.18], [-1.45, 2.52, 36.72], [-7.31, 9.04, 36.75], [-5.98, 10.68, 36.75], [-5.99, 8.21, 35.29], [0.92, 3.29, 35.38], [-8.35, 7.42, 33.96], [-0.27, 4.26, 33.85], [0.9, 5.71, 33.9], [0.94, 3.24, 32.64], [-5.9, 8.14, 32.47], [-1.43, 2.5, 31.05], [1.84, 2.7, 31.11], [-6.02, 10.52, 31.17], [0.71, 3.47, 30.02], [-3.74, 6.61, 49.22], [-6.03, 5.76, 48.18], [-2.76, 5.89, 47.98], [-1.3, 7.33, 48.05], [-1.29, 4.88, 46.72], [-3.65, 6.55, 46.56], [-3.74, 4.13, 45.2], [-5.01, 7.4, 45.25], [-3.67, 9.05, 45.25], [-3.68, 6.57, 43.77], [-1.38, 4.94, 43.87], [-6.07, 5.77, 42.4], [-2.69, 5.77, 42.39], [-1.37, 7.42, 42.39], [-1.36, 4.93, 40.96], [-3.67, 6.57, 41.0], [-3.76, 4.13, 39.57], [-5.0, 7.39, 39.57], [-3.67, 9.05, 39.57], [-3.67, 6.57, 38.13], [-1.36, 4.93, 38.17], [-6.07, 5.77, 36.73], [-2.69, 5.77, 36.73], [-1.37, 7.42, 36.74], [-1.38, 4.93, 35.25], [-3.66, 6.56, 35.35], [-3.73, 4.15, 33.94], [-5.01, 7.42, 33.89], [-3.67, 9.05, 33.9], [-3.65, 6.58, 32.5], [-1.28, 4.88, 32.36], [-6.02, 5.83, 31.0], [-2.67, 5.89, 31.16], [-1.34, 7.33, 31.03], [-3.7, 6.35, 29.78]], "largest_force_eV_per_A": 0.017}, "notes_on_the_results": {"warnings": ["BaTiO₃'s bare levels, and so the dipole, are those of its partly filled plane, and may be far from a real surface's. So may the line-up, where the crystals hardly bond.", "The film is thin, and has vacuum above it, so one under an electrode could keep more polarisation. Where the cell is wide enough, it may have lost its field by splitting into columns that are polarised in opposite directions, in a pattern that depends on the cell and can differ between the joined cell and the film alone. The comparison with measurements had nearly rigid films, and doesn't test a freed one."]}, "run_times": ["structure search with the learned potential PET-MAD and D3 (200 atoms): 393 s on 16 vCPUs (AMD EPYC).", "r²SCAN+rVV10 potentials and edges of a bulk crystal in our DFT code, 2 runs (2 to 5 atoms): 4 to 7 s each on 16 vCPUs (AMD EPYC, Intel Xeon).", "HSE06 band edges of a bulk crystal in our DFT code, 2 runs (2 to 5 atoms): 9 to 14 s each on 16 vCPUs (AMD EPYC, Intel Xeon).", "r²SCAN+rVV10 relaxation of a slab in our DFT code, 3 runs (60 to 200 atoms): 40 to 1,188 s each on 16 vCPUs (AMD EPYC).", "r²SCAN+rVV10 single point of a slab in our DFT code, 3 runs (60 to 200 atoms): 51 to 1,051 s each on 16 vCPUs (AMD EPYC).", "r²SCAN+rVV10 single point of a slab in our DFT code, 2 runs (200 atoms): 297 to 596 s each on 32 vCPUs (Intel Xeon).", "r²SCAN+rVV10 single point of a slab in our DFT code (60 atoms): 155 s on 8 vCPUs (Intel Xeon).", "r²SCAN+rVV10 single point of a slab in our DFT code, 2 runs (140 atoms): 208 to 325 s each on 16 vCPUs (Intel Xeon).", "potentials and band edges of a bulk crystal in our DFT code, in r²SCAN+rVV10, 2 runs (2 to 5 atoms): 5 to 9 s each on 16 vCPUs (AMD EPYC).", "r²SCAN+rVV10 relaxation of a slab in our DFT code, by its own optimiser, 2 runs (140 to 200 atoms): 67 to 708 s each on 32 vCPUs (AMD EPYC, Intel Xeon).", "HSE06 band edges of CdTe, at listed points and over the zone, in our DFT code (2 atoms): 10 s on 16 vCPUs (AMD EPYC).", "HSE06 band edges of BaTiO₃, at listed points and over the zone, in our DFT code (5 atoms): 11 s on 16 vCPUs (AMD EPYC)."]}